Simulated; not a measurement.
{"series": "Thermal ALD from Ti(N(CH3)2)2Cl2 and Al(CH3)2Cl and then H2", "what_changes": "the film or its face", "about": "These values are gathered from the members' own records, and the series may have further members that aren't given here. A pair of members is compared in the methods that have both. The methods disagree on it if two put it in opposite orders, each by more than any stated margin, and it's otherwise too close to tell if one is within that margin. Signs are counted likewise. A percentage is null where the mean size is within the margin. Agreement between methods doesn't show that they're right.", "quantities": [{"quantity": "the lowest temperature at which the precursor by itself goes on depositing its metal, or a carbide, nitride, oxide or phosphide of it, in K", "methods_and_checks": ["Our own mean-field simulations of thermal ALD on one face of the film, every 25 °C from 50 to 650 °C, with rate constants from plane-wave DFT: rev-vdW-DF2's structures and vibrations, and each functional's single points. Doses are 10 Pa of the precursor for 2 s and 100 Pa of each co-reactant for 10 s. optB88-vdW is close kin to rev-vdW-DF2, and RPBE has no dispersion, which can give a molecule a false barrier to landing. The model has only the film's own surface and buries free carbon only where a quantity says so, so it can miss the decomposition that ends a real window. It assumes that by-products never return, so that an uphill cycle can run, that a dose of Si or B limits itself, and that just one layer of a compound film can react in a cycle, and mixes freely. It also assumes that H and a co-reactant's own species don't crowd the precursor's, though in DFT's layers they do. Many windows rest on that, so a note gives rev-vdW-DF2's value with shared crowding where it differs. Each cycle has its own list of steps, whose choice can change a carbon-bearing precursor's growth hundreds of times, and decide whether there is any. A full layer can jam, since a step's products need their whole size in it, which can give a false lack of growth. Growth can be very sensitive to those sizes: making one residue 7% smaller cut one cycle's a hundredfold, and giving fragments that differ only in H their own sizes, in place of one, moved some onsets by over 200 K, in several functionals alike. Growth counts as the film's where it's near its composition, the precursor doesn't go on depositing with its residues, and no one foreign solid stays favoured, with over one atom a nm² of its foreign elements on the face, through all the doses (in unlimited growth, the precursor's) of the last cycle, or of most of the last ones where they swing. One usually is after some dose, so a real film may be impure. Growth doesn't count as self-limited where a longer dose of the precursor, or of a co-reactant with Al or Zn, was found to raise the deposit steeply, to several layers. All four functionals put every checked deposition from a halide, a carbonyl or RuO4 too far uphill, by about half of its enthalpy's mean size, so a lack of growth, or etching, may be false even where they agree. This model missed our pass mark against published processes (70% of each outcome right, and temperatures within 50 K, better than guessing their median and 75% in order). So did an earlier version, whose cases guided its changes. It ran at its own doses, on flat faces, and is fitted to no case, but wasn't built blind to any. Growth counted, self-limited or not, at any temperature that the paper tried, unless one foreign solid stayed favoured. The figures are rev-vdW-DF2's. Its new cases are too few for a pass. Of 6 processes that grew the metal, it grew it in 3, but all of those are just old cases with one more dose. In 6 that grew an oxide or a nitride, it grew no metal, but nothing else either. For 7 precursors, its temperatures of decomposition were a mean 219 K from the published ones (42% of the absolute temperature; +162 K with its sign), or 120 K (23%; +40 K) if their carbon can become graphite, against 85 K for guessing their median. Many of the published ones are only upper bounds, and one is disputed. On the old cases, which are no test of the changes, it grew the metal in 19 of the 24 that did (RPBE in 4, and rev-vdW-DF2 in 2 if every adsorbate crowds every other), and wrongly in 3 of the 11 that didn't. It was off by 78 K (16%; +58 K) in 18 lowest reported temperatures of growth, against 47 K for guessing, and by 267 K (50%; +255 K) in 8 of decomposition, or 126 K (24%; +37 K) with graphite, against 86 K. Temperatures outside 50 to 650 °C count as those ends, and without graphite 9 of the 15 precursors didn't decompose below 650 °C. Most of the processes that grew the metal burn the ligands of Ru, Rh or Ir, and none confirms the model's growth from a chloride, or of a silicide or an aluminide. The model also missed our pass mark on published processes for Co, Cu, Ni, Pt, W and four nitrides, with no silicide or aluminide among them. They were listed beforehand, but the model was then changed after runs on closely related cycles, and a few weren't calculated. In rev-vdW-DF2 it grew the metal in 13 of 15 that did (7 if every adsorbate crowds every other, and 4 in RPBE), though two of those were only a Cu precursor's own decomposition. The count stayed at 13 until more of nitrogen's steps were added, which made it 14, but that came after these results had been seen, so the gain is no test. It grew the metal in just 2 of 12 more that had been set aside as poorer tests. It grew a conducting nitride in 2 of 10 that did, and only from 450 °C. Of 28 that gave an oxide, another nitride or nothing, it wrongly grew the conductor in 11 (4 with that crowding), and nothing in 14. With O₂ or O₃ as the only co-reactant, all 12 processes of Co, Cu, Ni and W really gave oxides, but it gave the metal in 7. It was off by a mean 122 K (23% of the absolute temperature; +89 K with its sign) in 11 lowest reported temperatures of growth, most of all on the nitrides, against 79 K for guessing their median. In 11 temperatures of decomposition, many only bounds and none on Cu or Ni, it was off by 264 K (51%; +264 K), or 135 K (26%; +84 K) with graphite, against 66 K. Those figures count as 650 °C the 2 that didn't grow below that, and the 7 that didn't decompose (1 with graphite)."], "members": [{"member": "Al₃Ti(110)", "note": "No temperature can be given in RPBE. Any metal from the precursor by itself grows at this compound face's rates, though it would soon cover the face, so such growth may be false. The precursor's carbon has no sink in the model's main runs, so any that stays shuts the face, and limits the growth by assumption. A lack of deposition by the precursor alone, or a window's upper end, is therefore no sign that it's stable. In the other limit, if its carbon can also become graphite with no barrier, which may be too easy, the precursor alone first goes on depositing at 300 °C in rev-vdW-DF2. Only bare C atoms and chains become graphite, so any other fragments can jam the face, and delay that by over 100 K. Near or below the simulated amounts of C* and N*, DFT's layers rebuild the face or react, so their saturation is unsure, and a real face may go on reacting.", "rev-vdW-DF2": 598.0, "r²SCAN+rVV10": 623.0, "optB88-vdW": 598.0}, {"member": "γ-TiAl(110)", "note": "No temperature can be given in r²SCAN+rVV10 and RPBE. With shared crowding, 648 K. Any metal from the precursor by itself grows at this compound face's rates, though it would soon cover the face, so such growth may be false. The precursor's carbon has no sink in the model's main runs, so any that stays shuts the face, and limits the growth by assumption. A lack of deposition by the precursor alone, or a window's upper end, is therefore no sign that it's stable. In the other limit, if its carbon can also become graphite with no barrier, which may be too easy, the precursor alone first goes on depositing at 400 °C in rev-vdW-DF2. Only bare C atoms and chains become graphite, so any other fragments can jam the face, and delay that by over 100 K. Near or below the simulated amounts of C*, DFT's layers rebuild the face or react, so their saturation is unsure, and a real face may go on reacting.", "rev-vdW-DF2": 873.0, "optB88-vdW": 773.0}], "agreement": {"margin": 25.0, "all methods": {"on_each_member's_sign": {"agree": 2, "disagree": 0}, "on_each_pair's_order": {"agree": 1, "disagree": 0}}, "optB88-vdW against rev-vdW-DF2": {"on_each_member's_sign": {"agree": 2, "disagree": 0}, "on_each_pair's_order": {"agree": 1, "disagree": 0}, "mean_difference": -50.0, "mean_absolute_difference_as_percent_of_the_mean_size": 6.8, "mean_absolute_difference_in_changes_between_members_as_percent_of_their_mean_size": 36.4}}}, {"quantity": "the lowest temperature at which one dose of the precursor by itself leaves a C atom a nm² in broken ligands, in K", "methods_and_checks": ["Our own mean-field simulations of thermal ALD on one face of the film, every 25 °C from 50 to 650 °C, with rate constants from plane-wave DFT: rev-vdW-DF2's structures and vibrations, and each functional's single points. Doses are 10 Pa of the precursor for 2 s and 100 Pa of each co-reactant for 10 s. optB88-vdW is close kin to rev-vdW-DF2, and RPBE has no dispersion, which can give a molecule a false barrier to landing. The model has only the film's own surface and buries free carbon only where a quantity says so, so it can miss the decomposition that ends a real window. It assumes that by-products never return, so that an uphill cycle can run, that a dose of Si or B limits itself, and that just one layer of a compound film can react in a cycle, and mixes freely. It also assumes that H and a co-reactant's own species don't crowd the precursor's, though in DFT's layers they do. Many windows rest on that, so a note gives rev-vdW-DF2's value with shared crowding where it differs. Each cycle has its own list of steps, whose choice can change a carbon-bearing precursor's growth hundreds of times, and decide whether there is any. A full layer can jam, since a step's products need their whole size in it, which can give a false lack of growth. Growth can be very sensitive to those sizes: making one residue 7% smaller cut one cycle's a hundredfold, and giving fragments that differ only in H their own sizes, in place of one, moved some onsets by over 200 K, in several functionals alike. Growth counts as the film's where it's near its composition, the precursor doesn't go on depositing with its residues, and no one foreign solid stays favoured, with over one atom a nm² of its foreign elements on the face, through all the doses (in unlimited growth, the precursor's) of the last cycle, or of most of the last ones where they swing. One usually is after some dose, so a real film may be impure. Growth doesn't count as self-limited where a longer dose of the precursor, or of a co-reactant with Al or Zn, was found to raise the deposit steeply, to several layers. All four functionals put every checked deposition from a halide, a carbonyl or RuO4 too far uphill, by about half of its enthalpy's mean size, so a lack of growth, or etching, may be false even where they agree. This model missed our pass mark against published processes (70% of each outcome right, and temperatures within 50 K, better than guessing their median and 75% in order). So did an earlier version, whose cases guided its changes. It ran at its own doses, on flat faces, and is fitted to no case, but wasn't built blind to any. Growth counted, self-limited or not, at any temperature that the paper tried, unless one foreign solid stayed favoured. The figures are rev-vdW-DF2's. Its new cases are too few for a pass. Of 6 processes that grew the metal, it grew it in 3, but all of those are just old cases with one more dose. In 6 that grew an oxide or a nitride, it grew no metal, but nothing else either. For 7 precursors, its temperatures of decomposition were a mean 219 K from the published ones (42% of the absolute temperature; +162 K with its sign), or 120 K (23%; +40 K) if their carbon can become graphite, against 85 K for guessing their median. Many of the published ones are only upper bounds, and one is disputed. On the old cases, which are no test of the changes, it grew the metal in 19 of the 24 that did (RPBE in 4, and rev-vdW-DF2 in 2 if every adsorbate crowds every other), and wrongly in 3 of the 11 that didn't. It was off by 78 K (16%; +58 K) in 18 lowest reported temperatures of growth, against 47 K for guessing, and by 267 K (50%; +255 K) in 8 of decomposition, or 126 K (24%; +37 K) with graphite, against 86 K. Temperatures outside 50 to 650 °C count as those ends, and without graphite 9 of the 15 precursors didn't decompose below 650 °C. Most of the processes that grew the metal burn the ligands of Ru, Rh or Ir, and none confirms the model's growth from a chloride, or of a silicide or an aluminide. The model also missed our pass mark on published processes for Co, Cu, Ni, Pt, W and four nitrides, with no silicide or aluminide among them. They were listed beforehand, but the model was then changed after runs on closely related cycles, and a few weren't calculated. In rev-vdW-DF2 it grew the metal in 13 of 15 that did (7 if every adsorbate crowds every other, and 4 in RPBE), though two of those were only a Cu precursor's own decomposition. The count stayed at 13 until more of nitrogen's steps were added, which made it 14, but that came after these results had been seen, so the gain is no test. It grew the metal in just 2 of 12 more that had been set aside as poorer tests. It grew a conducting nitride in 2 of 10 that did, and only from 450 °C. Of 28 that gave an oxide, another nitride or nothing, it wrongly grew the conductor in 11 (4 with that crowding), and nothing in 14. With O₂ or O₃ as the only co-reactant, all 12 processes of Co, Cu, Ni and W really gave oxides, but it gave the metal in 7. It was off by a mean 122 K (23% of the absolute temperature; +89 K with its sign) in 11 lowest reported temperatures of growth, most of all on the nitrides, against 79 K for guessing their median. In 11 temperatures of decomposition, many only bounds and none on Cu or Ni, it was off by 264 K (51%; +264 K), or 135 K (26%; +84 K) with graphite, against 66 K. Those figures count as 650 °C the 2 that didn't grow below that, and the 7 that didn't decompose (1 with graphite)."], "members": [{"member": "Al₃Ti(110)", "note": "None up to 923 K in RPBE. Perhaps lower in rev-vdW-DF2, r²SCAN+rVV10 and optB88-vdW. With shared crowding, 398 K. Any metal from the precursor by itself grows at this compound face's rates, though it would soon cover the face, so such growth may be false. The precursor's carbon has no sink in the model's main runs, so any that stays shuts the face, and limits the growth by assumption. A lack of deposition by the precursor alone, or a window's upper end, is therefore no sign that it's stable. In the other limit, if its carbon can also become graphite with no barrier, which may be too easy, the precursor alone first goes on depositing at 300 °C in rev-vdW-DF2. Only bare C atoms and chains become graphite, so any other fragments can jam the face, and delay that by over 100 K. Near or below the simulated amounts of C* and N*, DFT's layers rebuild the face or react, so their saturation is unsure, and a real face may go on reacting.", "rev-vdW-DF2": 323.0, "r²SCAN+rVV10": 323.0, "optB88-vdW": 323.0}, {"member": "γ-TiAl(110)", "note": "None up to 923 K in RPBE. Perhaps lower in rev-vdW-DF2, r²SCAN+rVV10 and optB88-vdW. Any metal from the precursor by itself grows at this compound face's rates, though it would soon cover the face, so such growth may be false. The precursor's carbon has no sink in the model's main runs, so any that stays shuts the face, and limits the growth by assumption. A lack of deposition by the precursor alone, or a window's upper end, is therefore no sign that it's stable. In the other limit, if its carbon can also become graphite with no barrier, which may be too easy, the precursor alone first goes on depositing at 400 °C in rev-vdW-DF2. Only bare C atoms and chains become graphite, so any other fragments can jam the face, and delay that by over 100 K. Near or below the simulated amounts of C*, DFT's layers rebuild the face or react, so their saturation is unsure, and a real face may go on reacting.", "rev-vdW-DF2": 323.0, "r²SCAN+rVV10": 323.0, "optB88-vdW": 323.0}], "agreement": {"margin": 25.0, "all methods": {"on_each_member's_sign": {"agree": 2, "disagree": 0}, "on_each_pair's_order": {"agree": 0, "disagree": 0, "too_close_to_tell": 1}}, "r²SCAN+rVV10 against rev-vdW-DF2": {"on_each_member's_sign": {"agree": 2, "disagree": 0}, "on_each_pair's_order": {"agree": 0, "disagree": 0, "too_close_to_tell": 1}, "mean_difference": 0.0, "mean_absolute_difference_as_percent_of_the_mean_size": 0.0, "mean_absolute_difference_in_changes_between_members_as_percent_of_their_mean_size": null}, "optB88-vdW against rev-vdW-DF2": {"on_each_member's_sign": {"agree": 2, "disagree": 0}, "on_each_pair's_order": {"agree": 0, "disagree": 0, "too_close_to_tell": 1}, "mean_difference": 0.0, "mean_absolute_difference_as_percent_of_the_mean_size": 0.0, "mean_absolute_difference_in_changes_between_members_as_percent_of_their_mean_size": null}}}, {"quantity": "the lowest temperature at which the precursor by itself goes on depositing if its carbon can also become graphite with no barrier, in K", "methods_and_checks": ["Our own mean-field simulations of thermal ALD on one face of the film, every 25 °C from 50 to 650 °C, with rate constants from plane-wave DFT: rev-vdW-DF2's structures and vibrations, and each functional's single points. Doses are 10 Pa of the precursor for 2 s and 100 Pa of each co-reactant for 10 s. optB88-vdW is close kin to rev-vdW-DF2, and RPBE has no dispersion, which can give a molecule a false barrier to landing. The model has only the film's own surface and buries free carbon only where a quantity says so, so it can miss the decomposition that ends a real window. It assumes that by-products never return, so that an uphill cycle can run, that a dose of Si or B limits itself, and that just one layer of a compound film can react in a cycle, and mixes freely. It also assumes that H and a co-reactant's own species don't crowd the precursor's, though in DFT's layers they do. Many windows rest on that, so a note gives rev-vdW-DF2's value with shared crowding where it differs. Each cycle has its own list of steps, whose choice can change a carbon-bearing precursor's growth hundreds of times, and decide whether there is any. A full layer can jam, since a step's products need their whole size in it, which can give a false lack of growth. Growth can be very sensitive to those sizes: making one residue 7% smaller cut one cycle's a hundredfold, and giving fragments that differ only in H their own sizes, in place of one, moved some onsets by over 200 K, in several functionals alike. Growth counts as the film's where it's near its composition, the precursor doesn't go on depositing with its residues, and no one foreign solid stays favoured, with over one atom a nm² of its foreign elements on the face, through all the doses (in unlimited growth, the precursor's) of the last cycle, or of most of the last ones where they swing. One usually is after some dose, so a real film may be impure. Growth doesn't count as self-limited where a longer dose of the precursor, or of a co-reactant with Al or Zn, was found to raise the deposit steeply, to several layers. All four functionals put every checked deposition from a halide, a carbonyl or RuO4 too far uphill, by about half of its enthalpy's mean size, so a lack of growth, or etching, may be false even where they agree. This model missed our pass mark against published processes (70% of each outcome right, and temperatures within 50 K, better than guessing their median and 75% in order). So did an earlier version, whose cases guided its changes. It ran at its own doses, on flat faces, and is fitted to no case, but wasn't built blind to any. Growth counted, self-limited or not, at any temperature that the paper tried, unless one foreign solid stayed favoured. The figures are rev-vdW-DF2's. Its new cases are too few for a pass. Of 6 processes that grew the metal, it grew it in 3, but all of those are just old cases with one more dose. In 6 that grew an oxide or a nitride, it grew no metal, but nothing else either. For 7 precursors, its temperatures of decomposition were a mean 219 K from the published ones (42% of the absolute temperature; +162 K with its sign), or 120 K (23%; +40 K) if their carbon can become graphite, against 85 K for guessing their median. Many of the published ones are only upper bounds, and one is disputed. On the old cases, which are no test of the changes, it grew the metal in 19 of the 24 that did (RPBE in 4, and rev-vdW-DF2 in 2 if every adsorbate crowds every other), and wrongly in 3 of the 11 that didn't. It was off by 78 K (16%; +58 K) in 18 lowest reported temperatures of growth, against 47 K for guessing, and by 267 K (50%; +255 K) in 8 of decomposition, or 126 K (24%; +37 K) with graphite, against 86 K. Temperatures outside 50 to 650 °C count as those ends, and without graphite 9 of the 15 precursors didn't decompose below 650 °C. Most of the processes that grew the metal burn the ligands of Ru, Rh or Ir, and none confirms the model's growth from a chloride, or of a silicide or an aluminide. The model also missed our pass mark on published processes for Co, Cu, Ni, Pt, W and four nitrides, with no silicide or aluminide among them. They were listed beforehand, but the model was then changed after runs on closely related cycles, and a few weren't calculated. In rev-vdW-DF2 it grew the metal in 13 of 15 that did (7 if every adsorbate crowds every other, and 4 in RPBE), though two of those were only a Cu precursor's own decomposition. The count stayed at 13 until more of nitrogen's steps were added, which made it 14, but that came after these results had been seen, so the gain is no test. It grew the metal in just 2 of 12 more that had been set aside as poorer tests. It grew a conducting nitride in 2 of 10 that did, and only from 450 °C. Of 28 that gave an oxide, another nitride or nothing, it wrongly grew the conductor in 11 (4 with that crowding), and nothing in 14. With O₂ or O₃ as the only co-reactant, all 12 processes of Co, Cu, Ni and W really gave oxides, but it gave the metal in 7. It was off by a mean 122 K (23% of the absolute temperature; +89 K with its sign) in 11 lowest reported temperatures of growth, most of all on the nitrides, against 79 K for guessing their median. In 11 temperatures of decomposition, many only bounds and none on Cu or Ni, it was off by 264 K (51%; +264 K), or 135 K (26%; +84 K) with graphite, against 66 K. Those figures count as 650 °C the 2 that didn't grow below that, and the 7 that didn't decompose (1 with graphite)."], "members": [{"member": "Al₃Ti(110)", "note": "No temperature can be given in RPBE. Any metal from the precursor by itself grows at this compound face's rates, though it would soon cover the face, so such growth may be false. The precursor's carbon has no sink in the model's main runs, so any that stays shuts the face, and limits the growth by assumption. A lack of deposition by the precursor alone, or a window's upper end, is therefore no sign that it's stable. In the other limit, if its carbon can also become graphite with no barrier, which may be too easy, the precursor alone first goes on depositing at 300 °C in rev-vdW-DF2. Only bare C atoms and chains become graphite, so any other fragments can jam the face, and delay that by over 100 K. Near or below the simulated amounts of C* and N*, DFT's layers rebuild the face or react, so their saturation is unsure, and a real face may go on reacting.", "rev-vdW-DF2": 573.0, "r²SCAN+rVV10": 598.0, "optB88-vdW": 573.0}, {"member": "γ-TiAl(110)", "note": "No temperature can be given in RPBE. With shared crowding, 623 K. Any metal from the precursor by itself grows at this compound face's rates, though it would soon cover the face, so such growth may be false. The precursor's carbon has no sink in the model's main runs, so any that stays shuts the face, and limits the growth by assumption. A lack of deposition by the precursor alone, or a window's upper end, is therefore no sign that it's stable. In the other limit, if its carbon can also become graphite with no barrier, which may be too easy, the precursor alone first goes on depositing at 400 °C in rev-vdW-DF2. Only bare C atoms and chains become graphite, so any other fragments can jam the face, and delay that by over 100 K. Near or below the simulated amounts of C*, DFT's layers rebuild the face or react, so their saturation is unsure, and a real face may go on reacting.", "rev-vdW-DF2": 673.0, "r²SCAN+rVV10": 798.0, "optB88-vdW": 648.0}], "agreement": {"margin": 25.0, "all methods": {"on_each_member's_sign": {"agree": 2, "disagree": 0}, "on_each_pair's_order": {"agree": 1, "disagree": 0}}, "r²SCAN+rVV10 against rev-vdW-DF2": {"on_each_member's_sign": {"agree": 2, "disagree": 0}, "on_each_pair's_order": {"agree": 1, "disagree": 0}, "mean_difference": 75.0, "mean_absolute_difference_as_percent_of_the_mean_size": 12.0, "mean_absolute_difference_in_changes_between_members_as_percent_of_their_mean_size": 100.0}, "optB88-vdW against rev-vdW-DF2": {"on_each_member's_sign": {"agree": 2, "disagree": 0}, "on_each_pair's_order": {"agree": 1, "disagree": 0}, "mean_difference": -12.5, "mean_absolute_difference_as_percent_of_the_mean_size": 2.0, "mean_absolute_difference_in_changes_between_members_as_percent_of_their_mean_size": 25.0}}}, {"quantity": "the width of the film's window of self-limited growth up to 400 °C, in K (25 for each temperature in it)", "methods_and_checks": ["Our own mean-field simulations of thermal ALD on one face of the film, every 25 °C from 50 to 650 °C, with rate constants from plane-wave DFT: rev-vdW-DF2's structures and vibrations, and each functional's single points. Doses are 10 Pa of the precursor for 2 s and 100 Pa of each co-reactant for 10 s. optB88-vdW is close kin to rev-vdW-DF2, and RPBE has no dispersion, which can give a molecule a false barrier to landing. The model has only the film's own surface and buries free carbon only where a quantity says so, so it can miss the decomposition that ends a real window. It assumes that by-products never return, so that an uphill cycle can run, that a dose of Si or B limits itself, and that just one layer of a compound film can react in a cycle, and mixes freely. It also assumes that H and a co-reactant's own species don't crowd the precursor's, though in DFT's layers they do. Many windows rest on that, so a note gives rev-vdW-DF2's value with shared crowding where it differs. Each cycle has its own list of steps, whose choice can change a carbon-bearing precursor's growth hundreds of times, and decide whether there is any. A full layer can jam, since a step's products need their whole size in it, which can give a false lack of growth. Growth can be very sensitive to those sizes: making one residue 7% smaller cut one cycle's a hundredfold, and giving fragments that differ only in H their own sizes, in place of one, moved some onsets by over 200 K, in several functionals alike. Growth counts as the film's where it's near its composition, the precursor doesn't go on depositing with its residues, and no one foreign solid stays favoured, with over one atom a nm² of its foreign elements on the face, through all the doses (in unlimited growth, the precursor's) of the last cycle, or of most of the last ones where they swing. One usually is after some dose, so a real film may be impure. Growth doesn't count as self-limited where a longer dose of the precursor, or of a co-reactant with Al or Zn, was found to raise the deposit steeply, to several layers. All four functionals put every checked deposition from a halide, a carbonyl or RuO4 too far uphill, by about half of its enthalpy's mean size, so a lack of growth, or etching, may be false even where they agree. This model missed our pass mark against published processes (70% of each outcome right, and temperatures within 50 K, better than guessing their median and 75% in order). So did an earlier version, whose cases guided its changes. It ran at its own doses, on flat faces, and is fitted to no case, but wasn't built blind to any. Growth counted, self-limited or not, at any temperature that the paper tried, unless one foreign solid stayed favoured. The figures are rev-vdW-DF2's. Its new cases are too few for a pass. Of 6 processes that grew the metal, it grew it in 3, but all of those are just old cases with one more dose. In 6 that grew an oxide or a nitride, it grew no metal, but nothing else either. For 7 precursors, its temperatures of decomposition were a mean 219 K from the published ones (42% of the absolute temperature; +162 K with its sign), or 120 K (23%; +40 K) if their carbon can become graphite, against 85 K for guessing their median. Many of the published ones are only upper bounds, and one is disputed. On the old cases, which are no test of the changes, it grew the metal in 19 of the 24 that did (RPBE in 4, and rev-vdW-DF2 in 2 if every adsorbate crowds every other), and wrongly in 3 of the 11 that didn't. It was off by 78 K (16%; +58 K) in 18 lowest reported temperatures of growth, against 47 K for guessing, and by 267 K (50%; +255 K) in 8 of decomposition, or 126 K (24%; +37 K) with graphite, against 86 K. Temperatures outside 50 to 650 °C count as those ends, and without graphite 9 of the 15 precursors didn't decompose below 650 °C. Most of the processes that grew the metal burn the ligands of Ru, Rh or Ir, and none confirms the model's growth from a chloride, or of a silicide or an aluminide. The model also missed our pass mark on published processes for Co, Cu, Ni, Pt, W and four nitrides, with no silicide or aluminide among them. They were listed beforehand, but the model was then changed after runs on closely related cycles, and a few weren't calculated. In rev-vdW-DF2 it grew the metal in 13 of 15 that did (7 if every adsorbate crowds every other, and 4 in RPBE), though two of those were only a Cu precursor's own decomposition. The count stayed at 13 until more of nitrogen's steps were added, which made it 14, but that came after these results had been seen, so the gain is no test. It grew the metal in just 2 of 12 more that had been set aside as poorer tests. It grew a conducting nitride in 2 of 10 that did, and only from 450 °C. Of 28 that gave an oxide, another nitride or nothing, it wrongly grew the conductor in 11 (4 with that crowding), and nothing in 14. With O₂ or O₃ as the only co-reactant, all 12 processes of Co, Cu, Ni and W really gave oxides, but it gave the metal in 7. It was off by a mean 122 K (23% of the absolute temperature; +89 K with its sign) in 11 lowest reported temperatures of growth, most of all on the nitrides, against 79 K for guessing their median. In 11 temperatures of decomposition, many only bounds and none on Cu or Ni, it was off by 264 K (51%; +264 K), or 135 K (26%; +84 K) with graphite, against 66 K. Those figures count as 650 °C the 2 that didn't grow below that, and the 7 that didn't decompose (1 with graphite)."], "members": [{"member": "Al₃Ti(110)", "note": "Any metal from the precursor by itself grows at this compound face's rates, though it would soon cover the face, so such growth may be false. The precursor's carbon has no sink in the model's main runs, so any that stays shuts the face, and limits the growth by assumption. A lack of deposition by the precursor alone, or a window's upper end, is therefore no sign that it's stable. In the other limit, if its carbon can also become graphite with no barrier, which may be too easy, the precursor alone first goes on depositing at 300 °C in rev-vdW-DF2. Only bare C atoms and chains become graphite, so any other fragments can jam the face, and delay that by over 100 K. No calculated solid limits how fast AlHCl2 can leave, so that volatility is assumed. Up to 400 °C the film is etched as TiCl4 in only some functionals (225 to 275 °C in RPBE), so that may be their error. In rev-vdW-DF2 at 375 to 400 °C a dose converts or removes nearly all of the main solid in the one layer within reach, so with a deeper reach it might go on. Near or below the simulated amounts of C* and N*, DFT's layers rebuild the face or react, so their saturation is unsure, and a real face may go on reacting.", "rev-vdW-DF2": 0.0, "r²SCAN+rVV10": 0.0, "optB88-vdW": 0.0, "RPBE": 0.0}, {"member": "γ-TiAl(110)", "note": "Any metal from the precursor by itself grows at this compound face's rates, though it would soon cover the face, so such growth may be false. The precursor's carbon has no sink in the model's main runs, so any that stays shuts the face, and limits the growth by assumption. A lack of deposition by the precursor alone, or a window's upper end, is therefore no sign that it's stable. In the other limit, if its carbon can also become graphite with no barrier, which may be too easy, the precursor alone first goes on depositing at 400 °C in rev-vdW-DF2. Only bare C atoms and chains become graphite, so any other fragments can jam the face, and delay that by over 100 K. Near or below the simulated amounts of C*, DFT's layers rebuild the face or react, so their saturation is unsure, and a real face may go on reacting.", "rev-vdW-DF2": 0.0, "r²SCAN+rVV10": 0.0, "optB88-vdW": 0.0, "RPBE": 0.0}], "agreement": {"margin": 25.0, "all methods but RPBE": {"on_each_member's_sign": {"agree": 0, "disagree": 0, "too_close_to_tell": 2}, "on_each_pair's_order": {"agree": 0, "disagree": 0, "too_close_to_tell": 1}}, "all methods": {"on_each_member's_sign": {"agree": 0, "disagree": 0, "too_close_to_tell": 2}, "on_each_pair's_order": {"agree": 0, "disagree": 0, "too_close_to_tell": 1}}, "r²SCAN+rVV10 against rev-vdW-DF2": {"on_each_member's_sign": {"agree": 0, "disagree": 0, "too_close_to_tell": 2}, "on_each_pair's_order": {"agree": 0, "disagree": 0, "too_close_to_tell": 1}, "mean_difference": 0.0, "mean_absolute_difference_as_percent_of_the_mean_size": null, "mean_absolute_difference_in_changes_between_members_as_percent_of_their_mean_size": null}, "optB88-vdW against rev-vdW-DF2": {"on_each_member's_sign": {"agree": 0, "disagree": 0, "too_close_to_tell": 2}, "on_each_pair's_order": {"agree": 0, "disagree": 0, "too_close_to_tell": 1}, "mean_difference": 0.0, "mean_absolute_difference_as_percent_of_the_mean_size": null, "mean_absolute_difference_in_changes_between_members_as_percent_of_their_mean_size": null}, "RPBE against rev-vdW-DF2": {"on_each_member's_sign": {"agree": 0, "disagree": 0, "too_close_to_tell": 2}, "on_each_pair's_order": {"agree": 0, "disagree": 0, "too_close_to_tell": 1}, "mean_difference": 0.0, "mean_absolute_difference_as_percent_of_the_mean_size": null, "mean_absolute_difference_in_changes_between_members_as_percent_of_their_mean_size": null}}}]}